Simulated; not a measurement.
{"film": "amorphous In–Sb oxide (In:Sb = 5:1)", "defect": "an oxygen vacancy", "series": "Oxygen vacancies in amorphous In–Sb oxide (In:Sb = 5:1), from site to site", "method": "Plane-wave PAW DFT in our DFT code, at the one k-point (¼, ¼, ¼) and at the film's own fixed lattice. r²SCAN found the structures, with the middle of a smooth cutoff at 330 eV in the searches and then at 540 eV. HSE06, DD-PBE0 and HISS are single points at those structures, at 510 eV. DD-PBE0 has 1/ε∞ = 0.25 of exact exchange, by the film's calculated ε∞, and HISS is a double range-separated hybrid. An even number of electrons was relaxed without spin, and then tested for a lower magnetic state in r²SCAN, but in the hybrids only at saddles with a narrow gap. \"HSE06, relaxed\" is no single point, but has each structure converged again in HSE06. At each charge DFT relaxed starting structures about the site, and for a full shell that stayed there a learned potential proposed more. The lowest form at the site was taken, which needn't be the lowest in the cell. Where hops were searched, it then settled, step by step, into any lower minimum that it reaches with its electrons kept, either over less than 0.2 eV or, if that minimum is no hop away, by a way no higher than its lowest hop. Values are for the settled form unless they say otherwise. A vacancy lies at that O site of the perfect film which is left over when all O are matched to those by the least movement, so it can move while trapped electrons stay on some of the same metals. An ionised one often settles at another site, and its main level then includes that move. Annealing, which wasn't done, would let an ionised one find lower sites and the glass close up further about it, and so raise its levels. Where no other start held two electrons, some moved metals or an O by 1 to 3 Å to make room for them, and how fast such a form arises is unknown. A hop moves an O or H by over 1.5 Å to another site, or changes what an H is bonded to. It keeps any trapped electrons at every minimum and saddle on its way, and in r²SCAN has a barrier back of at least 0.15 eV. Its barrier is r²SCAN's highest saddle over the start, with no zero-point energy or correction for images. Where it has several, those within 0.1 eV of that one were tested too, and some lower ones, as where its prefactor is large. Its rate adds the waiting time over any of them that lengthens the wait by a quarter or more in some method. An untested one may still be the slowest. A rate is along that one way, and counts no time in any minimum but the start. A hop's end may fall further. A single hop may be undone, so these aren't the activation energies of diffusion. Climbing-image nudged elastic bands (NEBs) ran towards the likeliest neighbouring minima. A saddle was sought at each hump, and any that converged was relaxed down both sides, until saddles, or NEBs with no hump, joined the two ends, or a few rounds had run. The lowest hops found are given, with each sort of end in turn. Rates are from harmonic transition-state theory with quantum modes and no thermal expansion, times Skodje and Truhlar's tunnelling factor for a parabolic barrier. A prefactor is one saddle's rate divided by exp(−barrier/kT), so it includes the zero-point energy, which the barrier leaves out. Every method's rate has r²SCAN's prefactor, in which any other mode within 15 cm⁻¹ of zero counts as 15. The modes are the whole cell's, at the lower cutoff. Structures and charges are r²SCAN's. A metal counts as bonded to O and to H within 2.65 and 2.45 Å for In and 2.55 and 2.25 Å for Sb. A bond to O is broken or made if it passes that by 0.15 Å on both sides. Coordinates are in Å from the O, the vacant site, the H or the middle of two H.", "film's_making": "The film is modelled by 6 cubic and periodic cells of 160 atoms, with no surface and no hydrogen of their own. They're fully oxidised (In at +3, Sb at +5), so no cation dopes them, and they have no carriers. A learned potential cooled each from a melt, at 30 K/ps from 1,900 to 700 K, at no pressure. Its cations began mixed at random, and cells so small can't show whether they would separate. 4 more of this film's cells were dropped for an O–O bond. r²SCAN relaxed the cells to zero pressure, though a cube keeps a shear stress, mostly of 1 to 2 GPa, and aged them: it put a vacancy (neutral, and +2) or a proton at each O, or a hydride beside each metal atom, relaxed, undid that and relaxed again, and kept forms that were over 0.04 eV lower with no O–O or metal–metal bond. A wider search can still find lower ones. A sputtered or ALD film isn't made so, and its structure may differ.", "known_errors": "A random sample of defects was repeated, across some tens of amorphous oxides of In or Sn with various other cations. At the same structures, 55 r²SCAN barriers differed in VASP by 0.04 eV (root mean square; 5% of their mean). Against the RPA at the same structures, 227 barriers differed by 14% of their mean in r²SCAN, 8% in HSE06, 7% in DD-PBE0 and 18% in HISS (root mean squares). On average r²SCAN's were 7% lower, and HISS's 7% higher. The following tests are of the same methods in amorphous In–Ga–Zn oxides, and not in this film. At 34 sites r²SCAN's search was repeated with twice the effort and another seed. Of their 50 lowest barriers, 37 stayed within 0.05 eV. The rest moved by a median of 24%, and three several-fold, mostly as the defect began in another form. At the full cutoff and with opposite finite differences, 12 hops' r²SCAN prefactors moved by 0.08 of a decade (root mean square; 20%), but the harmonic approximation itself wasn't tested. Converged again in cells eight times as large, in r²SCAN at the lower cutoff, 61 barriers moved by 0.10 eV (root mean square; 12% of their mean), and most where the defect rearranges the film widely. Nine more had saddles whose filled level lay over r²SCAN's conduction edge or within 0.3 eV of it, and at least four of those ionised. Even with their electrons kept at the defect, the nine fell by 25% on average (17% in HSE06 at those structures), and two by over 75%. ", "lab_check": "Nothing that this method gives for defects in this film has been checked against measurements. Against six measured amorphous oxides with Sn or Mg, HSE06's gaps were on average 31% too narrow, and HISS's and DD-PBE0's 12 and 15% off (root mean squares). What follows is of the same method in oxides of In, Ga and Zn alone. We found no measured barrier or rate that is known to be this defect's, so these values are unchecked. Models of films' anneals and transistors' drift that were built on like calculations have missed their tests against measurements.", "cell": {"atoms": "In50 Sb10 O100", "side_Å": 12.75, "film's_density_g/cm³": 6.74}, "site": "cell 5, site 125 (In3Sb), an O that was chosen at random, apart from its cell's others", "charges": [{"charge": "+2", "start": {"vacant_O_site_in_the_perfect_film,_which_isn't_the_chosen_one": {"its_metals_(and_how_many_O_each_has)": "Sb at 2.01 Å (6 O), In at 2.14 Å (6 O), In at 2.34 Å (6 O), In at 2.54 Å (6 O)", "Bader_charge_e": -1.28, "electron's_potential_energy_over_the_mean_at_O_eV": -0.35}}, "search": "34 relaxations at neighbouring places, 65 NEBs and 74 saddles", "hops": [{"hop": "the vacancy moves", "saddles_on_the_way": 1, "film's_change": {"furthest_move": "O by 1.67 Å", "move_over_0.5_Å": "2 O and 1 In", "bonds_broken": "3 In–O", "bonds_made": "4 In–O"}, "saddle": {"its_unstable_mode_moves_most": "O", "moving_O's_metals": "Sb at 1.97 Å (6 O), In at 2.10 Å (6 O), In at 2.47 Å (7 O)", "atoms_within_3.5_Å_of_the_moving_O_xyz": "O 0.00 0.00 0.00; Sb 0.17 1.40 -1.38; In -0.03 -1.93 0.83; In -0.87 1.22 1.96; O -0.54 2.48 0.13; O -1.57 -0.82 1.90; O 2.15 1.41 -1.00; O 0.26 -0.06 -2.78; O 0.69 -2.64 -1.04; In -2.97 -0.66 0.10; In 3.05 0.22 0.50; O -1.92 -2.40 -0.61; O -1.70 1.62 -2.11; In -0.89 -1.93 -2.44; O 2.42 -1.46 1.65; O -3.02 1.22 0.92", "imaginary_wavenumber_cm⁻¹": 91}, "end": {"metals_about_the_emptied_site": "In3"}, "end_over_the_start_eV": {"r²SCAN": -0.19, "HSE06": -0.18, "DD-PBE0": -0.18, "HISS": -0.2, "HSE06, relaxed": -0.23}, "barrier_eV": {"r²SCAN": 0.31, "HSE06": 0.4, "DD-PBE0": 0.4, "HISS": 0.52, "HSE06, relaxed": 0.38}, "barrier's_range_across_methods": {"eV": 0.21, "percent_of_their_mean": 52}, "zero-point_change_eV": -0.04, "rates": {"100 °C": {"prefactor_THz": 15.0, "log10_of_the_rate_per_second": {"r²SCAN": 9.0, "HSE06": 7.8, "DD-PBE0": 7.8, "HISS": 6.2, "HSE06, relaxed": 8.1}, "range_in_decades": 2.8}, "250 °C": {"prefactor_THz": 13.0, "log10_of_the_rate_per_second": {"r²SCAN": 10.2, "HSE06": 9.3, "DD-PBE0": 9.3, "HISS": 8.2, "HSE06, relaxed": 9.5}, "range_in_decades": 2.0}, "400 °C": {"prefactor_THz": 13.0, "log10_of_the_rate_per_second": {"r²SCAN": 10.8, "HSE06": 10.1, "DD-PBE0": 10.1, "HISS": 9.2, "HSE06, relaxed": 10.3}, "range_in_decades": 1.6}}}, {"hop": "the vacancy moves", "saddles_on_the_way": 3, "at_the_highest": "a rearrangement on the way", "film's_change": {"furthest_move": "O by 2.24 Å", "move_over_0.5_Å": "18 O and 4 In", "bonds_broken": "17 In–O and 2 Sb–O", "bonds_made": "11 In–O and 1 Sb–O"}, "saddle": {"its_unstable_mode_moves_most": "O", "moving_O's_metals": "Sb at 1.97 Å (6 O), Sb at 2.06 Å (6 O), In at 2.54 Å (7 O)", "atoms_within_3.5_Å_of_the_moving_O_xyz": "O 0.00 0.00 0.00; Sb -0.06 1.08 1.65; Sb 1.27 -1.00 -1.27; In -1.21 -2.14 0.65; O -1.21 -0.65 2.18; O -0.08 -0.40 -2.60; O 2.10 0.81 -1.48; O -1.82 1.80 0.93; O 0.07 -2.53 -1.06; O 2.43 -1.28 0.27; O -2.61 -1.03 -0.72; O 0.64 2.81 0.64; In -2.46 1.33 -1.00; O 1.95 1.17 2.00; In 0.91 2.54 -1.66", "imaginary_wavenumber_cm⁻¹": 31}, "end": {"metals_about_the_emptied_site": "In3Sb"}, "end_over_the_start_eV": {"r²SCAN": -0.01, "HSE06": -0.17, "DD-PBE0": -0.18, "HISS": -0.42, "HSE06, relaxed": -0.18}, "barrier_eV": {"r²SCAN": 0.45, "HSE06": 0.35, "DD-PBE0": 0.34, "HISS": 0.23}, "barrier's_range_across_methods": {"eV": 0.21, "percent_of_their_mean": 63}, "zero-point_change_eV": 0.02, "other_saddles_that_slow_it": [{"over_r²SCAN's_highest_eV": {"r²SCAN": -0.11, "HSE06": 0.09, "DD-PBE0": 0.09, "HISS": 0.35}, "imaginary_wavenumber_cm⁻¹": 64, "zero-point_change_eV": -0.03, "prefactor_THz": {"100 °C": 7.7, "250 °C": 6.9, "400 °C": 6.6}}], "rates": {"100 °C": {"prefactor_THz": 11.0, "log10_of_the_rate_per_second": {"r²SCAN": 7.0, "HSE06": 6.9, "DD-PBE0": 7.0, "HISS": 5.0}, "range_in_decades": 2.0}, "250 °C": {"prefactor_THz": 13.0, "log10_of_the_rate_per_second": {"r²SCAN": 8.8, "HSE06": 8.6, "DD-PBE0": 8.6, "HISS": 7.2}, "range_in_decades": 1.5}, "400 °C": {"prefactor_THz": 14.0, "log10_of_the_rate_per_second": {"r²SCAN": 9.7, "HSE06": 9.5, "DD-PBE0": 9.5, "HISS": 8.5}, "range_in_decades": 1.2}}, "notes": ["At the saddle, a run in relaxed HSE06 failed.", "Its rates count the other saddle given too, while the barrier and the prefactor beside them are those of r²SCAN's highest alone. A height over it is from single points at both saddles, as the search left them, with spin tested only at a narrow gap."]}, {"hop": "the vacancy moves", "saddles_on_the_way": 5, "at_the_highest": "a rearrangement on the way", "film's_change": {"furthest_move": "O by 2.40 Å", "move_over_0.5_Å": "9 O and 2 In", "bonds_broken": "6 In–O and 3 Sb–O", "bonds_made": "8 In–O and 2 Sb–O"}, "saddle": {"its_unstable_mode_moves_most": "O", "moving_O's_metals": "Sb at 1.93 Å (5 O), In at 2.16 Å (6 O), In at 2.39 Å (6 O)", "atoms_within_3.5_Å_of_the_moving_O_xyz": "O 0.00 0.00 0.00; Sb 0.26 -0.87 1.70; In -0.62 1.44 -1.49; In 0.47 -1.84 -1.45; O 0.70 -2.43 0.64; O -0.44 -0.40 -2.70; O 2.53 -0.79 -0.91; O 1.00 0.71 2.55; O -1.59 -0.95 2.25; O -2.65 1.41 -0.45; In -2.97 -0.42 0.57; O -0.62 3.06 -0.02; In 0.50 2.62 1.69; In 2.86 1.27 -0.60; O -1.55 1.83 2.11; O -2.54 -1.81 -0.96; O 1.40 2.26 -1.89", "imaginary_wavenumber_cm⁻¹": 65}, "end": {"metals_about_the_emptied_site": "In2Sb"}, "end_over_the_start_eV": {"r²SCAN": -0.58, "HSE06": -0.59, "DD-PBE0": -0.6, "HISS": -0.7, "HSE06, relaxed": -0.57}, "barrier_eV": {"r²SCAN": 0.54, "HSE06": 0.57, "DD-PBE0": 0.57, "HISS": 0.64, "HSE06, relaxed": 0.58}, "barrier's_range_across_methods": {"eV": 0.1, "percent_of_their_mean": 18}, "zero-point_change_eV": -0.01, "other_saddles_that_slow_it": [{"over_r²SCAN's_highest_eV": {"r²SCAN": 0.0, "HSE06": 0.0, "DD-PBE0": 0.0, "HISS": -0.01}, "imaginary_wavenumber_cm⁻¹": 156, "zero-point_change_eV": 0.0, "prefactor_THz": {"100 °C": 0.72, "250 °C": 0.69, "400 °C": 0.68}}], "rates": {"100 °C": {"prefactor_THz": 5.0, "log10_of_the_rate_per_second": {"r²SCAN": 4.6, "HSE06": 4.1, "DD-PBE0": 4.1, "HISS": 3.3, "HSE06, relaxed": 3.9}, "range_in_decades": 1.3}, "250 °C": {"prefactor_THz": 4.8, "log10_of_the_rate_per_second": {"r²SCAN": 6.7, "HSE06": 6.3, "DD-PBE0": 6.3, "HISS": 5.7, "HSE06, relaxed": 6.2}, "range_in_decades": 0.9}, "400 °C": {"prefactor_THz": 4.7, "log10_of_the_rate_per_second": {"r²SCAN": 7.8, "HSE06": 7.5, "DD-PBE0": 7.5, "HISS": 7.1, "HSE06, relaxed": 7.4}, "range_in_decades": 0.7}}, "notes": ["Its rates count the other saddle given too, while the barrier and the prefactor beside them are those of r²SCAN's highest alone. A height over it is from single points at both saddles, as the search left them, with spin tested only at a narrow gap. Relaxed HSE06 takes HSE06's."]}], "notes": ["It also shifts to and from a neighbouring place, over less than 0.2 eV and with too low a barrier back to count as a hop.", "The search ended while the defect was still finding lower forms, so few of this one's hops were tried."]}, {"charge": "0", "start": {"vacant_O_site_in_the_perfect_film": {"its_metals_(and_how_many_O_each_has)": "Sb at 2.01 Å (6 O), In at 2.25 Å (6 O), In at 2.30 Å (6 O), In at 2.39 Å (6 O)", "Bader_charge_e": -1.29, "electron's_potential_energy_over_the_mean_at_O_eV": -0.32}, "trapped_electrons": {"of_the_highest_filled_level": "Sb with 5 O has 26% (and gains 0.97 e)"}}, "search": "14 relaxations at neighbouring places, 17 NEBs and 17 saddles", "ionising": "It can give electrons to the conduction band. In r²SCAN the lowest such way found has its top 0.13 eV over the start. That is only an upper bound, and has no rate, since the band lies well over its true edge at this k-point.", "hops": "None with a converged saddle and its electrons trapped all the way was found within about 3.5 eV, which doesn't show that there is none.", "notes": ["The search went on past any minimum in which its electrons stayed on the same two metals, or in the same lone pair of a Sn, Sb or Ge, and counted that as its own site."]}], "note_on_the_runs": "A run of rough relaxations has up to four, with the time of all and the steps of the longest.", "run_times": ["rough r²SCAN relaxations of a search, in our DFT code, 21 runs (159 atoms): 108 to 1,967 s each on 4 vCPUs (AMD EPYC, Intel Xeon).", "rough r²SCAN bands, with their saddles and descents, in our DFT code, 82 runs (159 atoms): 128 to 2,896 s each on 4 vCPUs (AMD EPYC, Intel Xeon).", "r²SCAN saddle search and single point, in our DFT code, 4 runs (159 atoms): 262 to 725 s each on 8 vCPUs (AMD EPYC, Intel Xeon).", "single points in HSE06, DD-PBE0, HISS, with the search for lower states, in our DFT code, 6 runs (159 atoms): 38 to 51 s each on one H100.", "HSE06 saddle search and single point, in our DFT code, 2 runs (159 atoms): 34 to 45 s each on one H100.", "r²SCAN relaxation and single point, in our DFT code, 3 runs (159 atoms): 169 to 504 s each on 8 vCPUs (AMD EPYC, Intel Xeon).", "HSE06 relaxation and single point, in our DFT code, 3 runs (159 atoms): 21 to 27 s each on one H100.", "the whole cell's rough r²SCAN force constants, by finite differences, in our DFT code, 7 runs (159 atoms): 156 to 202 s each on one H100.", "single points in r²SCAN, HSE06, DD-PBE0, HISS, with the search for lower states, in our DFT code, 5 runs (159 atoms): 40 to 48 s each on one H100."]}